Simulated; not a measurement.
{"property": "cleavage with guests", "host": "Ir", "host_structure": "fcc", "plane": "(1 1 1)", "guest": "He between sites", "coverage": "3.91 per nm², which is 1 in 4 of the plane's own cells", "series": ["The cleavage of fcc Ir on (1 1 1), with guests between sites, 1 in 4 cells", "The cleavage of fcc Ir on (1 1 1), with He between sites"], "definition": "The guests lie in an ordered sheet at the cut. The work of separation is the energy to part the crystal at a cut, per unit area, and so is the sum of the two new faces' energies. The rigid one moves the two sides apart with no atom relaxed, and the traction is its slope with the opening. The relaxed work's change for each guest is the guest's energy on the new face less that in the crystal, which is the segregation energy in Rice and Wang's theory of embrittlement. A negative one weakens the crystal. The number of guests is fixed, as in a fast fracture, and every cell is neutral. The relaxed work takes them from their lowest form in the crystal to their lowest on a face, and the rigid one parts the crystal as it has relaxed around them. The rigid values are those of one cut. The cut one layer further along, or one that leaves the guests on the other half, can be weaker. Other defects of the same atoms in the crystal, such as a guest on a host atom's site, with that atom pushed out, weren't searched, and may be lower. The z axis is the plane's normal, so a slab's upper face is (1 1 1).", "method": "r²SCAN in VASP 6.6.1 (a patched build), on 28 sites that are 15.5 Å thick, in a cell of 5.44 × 5.44 Å at 60°, with about 12.5 Å of vacuum once they're apart. The learned potential PET-MAD ranked the plane's cuts, of which r²SCAN's lowest was taken, and searched the clean faces for a reconstruction in this cell. It then relaxed the guest from a grid over the faces and from just under them, and from the crystal's empty spheres near the cut, in 137 relaxations. r²SCAN relaxed the lowest forms, and every value and structure here is DFT's. In the crystal the plane's lattice and the cell's lean were held, and its height relaxed on the coarser mesh, so the traction at no opening isn't quite zero. The guest was given no moment of its own in its relaxations. In the guest's relaxations, the host's own atoms were given moments only on a face whose clean form has some. Proposed forms in which a layer peels off, or a whole dense plane of a clean face slides onto other sites, were left out, since in a metastable crystal they begin another phase. The slab's middle, with 4 of its atoms, was held as in the crystal. The rest was relaxed on 25 k-points, and the energy is on 75 k-points, with Methfessel–Paxton smearing of 0.16 eV and, where its faces differ, a dipole correction. A relaxation had that only if the slab has a gap and its two vacuum levels differ by over 1 eV. The closed cell has the same points in the plane, and its cut was opened by lengthening its third vector, with fewer points along that as it opens, which can move the curve's tail by up to 3% of the work. All values are from plane waves to 600 eV and the PAW datasets Ir_sv_GW and He_GW. Stresses were corrected for the basis's Pulay stress. Moments, parallel on each face, were tried on any d elements among the atoms that lose bonds. A magnetic state is given if it's over 4 meV lower, so where moments are just setting in, a traction can be too high by a few per cent of the peak. PBEsol, RPBE and r²SCAN+rVV10 repeated the key energies, and the traction at r²SCAN's peak, as single points on its structures, strained to their own lattices, but for r²SCAN+rVV10, which is on r²SCAN's. The other functionals had the starting moments of r²SCAN's magnetic states, and tried no others. Bader's charges are from critic2. Neighbours are listed out to 3.32 Å, or to 1.22 times the nearest one's distance if that is more, and gaps are those on the k-mesh. There is no spin–orbit coupling, zero-point motion or temperature.", "known_errors": "Values of this sort haven't been checked against measurements. In a few tests, a finer k-mesh, a thicker slab or single points in a second code, our DFT code, moved a guest's change in the relaxed work by about 0.01 eV, or under 1% of its cell's work. A harder search of 9 random cases moved none by over 0.01 eV. Those forms are included, but a face, or a guest on a site, may have a lower one too. The changes in the rigid work and the traction depend far more on the guest's form, and on how it lies to the cut: with N in AlN, two equally low forms give the first as 0.0 and −1.0 eV. ", "doubts": ["Some of these results are doubtful; see the notes after them."], "change_in_the_relaxed_work_eV_per_guest": {"r2SCAN": -6.55, "PBEsol": -6.42, "RPBE": -6.51, "r2SCAN+rVV10": -6.61}, "agreement_on_that_change": "The methods agree on the sign. They span 0.19 eV, or 3% of their mean size.", "change_in_the_relaxed_work_percent": {"r2SCAN": -81.4, "PBEsol": -76.0, "RPBE": -96.2, "r2SCAN+rVV10": -70.1}, "change_in_the_rigid_work_eV_per_guest": {"r2SCAN": -3.55, "PBEsol": -3.49, "RPBE": -3.44, "r2SCAN+rVV10": -3.62}, "change_in_the_peak_traction_percent": {"r2SCAN": -47.6, "PBEsol": -43.4, "RPBE": -50.5, "r2SCAN+rVV10": -45.0}, "agreement_on_the_traction's_change": "The methods agree on the sign. They span 7.1 percentage points, or 15% of their mean size.", "relaxed_work_of_separation_J_per_m2": {"with_guests": {"r2SCAN": 0.939, "PBEsol": 1.277, "RPBE": 0.159, "r2SCAN+rVV10": 1.761}, "clean": {"r2SCAN": 5.04, "PBEsol": 5.33, "RPBE": 4.15, "r2SCAN+rVV10": 5.9}}, "peak_traction_GPa": {"with_guests": {"r2SCAN": 22.3, "PBEsol": 25.3, "RPBE": 18.5, "r2SCAN+rVV10": 24.8}, "clean": {"r2SCAN": 42.5, "PBEsol": 44.7, "RPBE": 37.3, "r2SCAN+rVV10": 45.1}}, "cut": {"bonds_broken_in_the_cell": "12 Ir–Ir of 2.72 Å", "outermost_atoms": "4 Ir on both faces", "gap_between_its_atomic_planes_ang": 2.22}, "perfect_crystal_r2SCAN": {"space_group": "Fm-3m (225)", "conventional_cell_to_which_the_indices_refer": {"a_ang": 3.843}, "atoms": [{"element": "Ir", "neighbours_ang": "12 Ir at 2.718", "bader_charge_e": 0.0}]}, "guest_in_the_crystal_r2SCAN": {"distance_from_the_cut's_middle_ang": 0.0, "neighbours_ang": "2 Ir at 1.757, 2 Ir at 2.250, 2 Ir at 2.639, 2 Ir at 2.649", "bader_charge_e": -0.09, "expansion_along_the_normal_on_the_coarser_mesh_ang": 0.3, "that_on_the_finer_mesh_estimated_from_its_remaining_stress_ang": 0.28, "starts_on_the_coarser_mesh": [{"start": "one of the search's", "ended": "as the one given"}, {"start": "one of the search's", "energy_eV": 0.01, "distance_from_the_cut's_middle_ang": 0.03, "neighbours_ang": "1 Ir at 1.680, 2 Ir at 1.986, 2 Ir at 2.490, 1 Ir at 2.542, 1 Ir at 2.684, 2 Ir at 3.001"}, {"start": "a shake of the best", "energy_eV": 0.0}], "structure": {"cell_ang": [[5.435, 0.0, 0.0], [2.718, 4.707, 0.0], [-2.718, -1.569, 15.838]], "atoms_ang": ["Ir 1.334 0.803 1.135", "Ir 2.679 1.540 3.475", "Ir 4.042 2.344 5.672", "Ir 5.399 3.128 7.910", "Ir 6.767 3.912 10.116", "Ir 8.101 4.686 12.346", "Ir 9.551 5.432 14.389", "Ir 2.600 3.168 1.431", "Ir 4.048 3.925 3.473", "Ir 5.393 4.705 5.705", "Ir 6.765 5.494 7.910", "Ir 8.115 6.269 10.148", "Ir 9.482 7.064 12.348", "Ir 10.853 7.860 14.686", "Ir 4.063 0.814 1.104", "Ir 5.390 1.555 3.403", "Ir 6.756 2.345 5.685", "Ir 8.125 3.130 7.907", "Ir 9.478 3.912 10.135", "Ir 10.856 4.686 12.320", "Ir 12.216 5.521 14.716", "Ir 5.467 3.164 1.256", "Ir 6.738 3.926 3.501", "Ir 8.114 4.707 5.678", "Ir 9.473 5.490 7.913", "Ir 10.844 6.269 10.143", "Ir 12.194 7.041 12.417", "Ir 13.549 7.913 14.564", "He 9.042 6.301 15.829"]}}, "guest_on_a_face_r2SCAN": {"face": "upper", "height_over_the_host's_outermost_atom_ang": 3.84, "neighbours_ang": "1 Ir at 3.861", "bader_charge_e": 0.0, "work_function_eV": {"upper_face": 5.49, "lower_face": 5.52}, "starts_on_the_coarser_mesh": [{"start": "one of the search's", "ended": "as the one given"}, {"start": "a shake of the best", "energy_eV": 0.0}], "structure": {"cell_ang": [[5.435, 0.0, 0.0], [2.718, 4.707, 0.0], [0.0, 0.0, 29.5]], "atoms_ang": ["Ir 1.358 0.785 6.250", "Ir 2.717 1.569 8.409", "Ir 4.076 2.354 10.622", "Ir 5.435 3.138 12.851", "Ir 6.794 3.923 15.079", "Ir 8.153 4.707 17.293", "Ir 9.512 5.491 19.452", "Ir 2.717 3.138 6.250", "Ir 4.076 3.923 8.409", "Ir 5.435 4.707 10.622", "Ir 6.794 5.492 12.851", "Ir 8.153 6.276 15.079", "Ir 9.512 7.061 17.293", "Ir 10.871 7.845 19.451", "Ir 4.076 0.785 6.250", "Ir 5.435 1.569 8.409", "Ir 6.794 2.354 10.622", "Ir 8.153 3.138 12.851", "Ir 9.512 3.923 15.079", "Ir 10.871 4.707 17.293", "Ir 12.230 5.492 19.451", "Ir 5.435 3.139 6.250", "Ir 6.794 3.923 8.409", "Ir 8.153 4.707 10.622", "Ir 9.512 5.492 12.851", "Ir 10.871 6.276 15.079", "Ir 12.230 7.061 17.293", "Ir 13.589 7.845 19.451", "He 1.416 1.137 23.296"]}}, "clean_slab_r2SCAN": {"work_function_eV": 5.52, "largest_move_from_the_crystal's_sites_ang": 0.06}, "rigid_opening_with_guests_r2SCAN": {"columns": ["opening_ang", "energy_J_per_m2", "traction_GPa"], "rows": ["0 | 0.0 | 0.39", "0.25 | 0.306 | 19.7", "0.45 | 0.736 | 22.3", "0.65 | 1.167 | 20.4", "0.9 | 1.626 | 16.2", "1.4 | 2.24 | 8.9", "2.2 | 2.679 | 3.05", "apart | 2.896 | –"]}, "rigid_opening_clean_r2SCAN": {"columns": ["opening_ang", "energy_J_per_m2", "traction_GPa"], "rows": ["0 | 0.0 | 0.13", "0.25 | 0.559 | 36.9", "0.45 | 1.374 | 42.5", "0.65 | 2.193 | 38.8", "0.9 | 3.059 | 30.3", "1.4 | 4.162 | 15.0", "2.2 | 4.844 | 4.21", "apart | 5.117 | –"]}, "notes_on_the_results": {"doubts": ["The guest has left the face and is nearly free. The forces there are under the relaxation's tolerance, so its height means little."]}, "run_times": ["r²SCAN relaxation of the crystal, in VASP (1 atoms): 229 s on 16 vCPUs (AMD EPYC).", "a search of cuts and their faces on the learned potential PET-MAD (7 atoms): 72 s on 16 vCPUs (Intel Xeon).", "r²SCAN relaxation of a slab, in VASP (7 atoms): 129 s on 16 vCPUs (AMD EPYC).", "r²SCAN trial of moments, in VASP (7 atoms): 237 s on 16 vCPUs (Intel Xeon).", "r²SCAN relaxation of a slab, from a shake, in VASP (7 atoms): 463 s on 16 vCPUs (Intel Xeon).", "a search of faces in a wider cell on the learned potential PET-MAD (28 atoms): 228 s on 16 vCPUs (AMD EPYC).", "r²SCAN relaxation of a slab, in VASP, 2 runs (28 to 29 atoms): 318 to 1,126 s each on 32 vCPUs (AMD EPYC).", "r²SCAN trial of moments, in VASP (28 atoms): 802 s on 32 vCPUs (AMD EPYC).", "r²SCAN relaxation of a slab, from a shake, in VASP, 2 runs (28 to 29 atoms): 1,650 to 2,228 s each on 32 vCPUs (AMD EPYC, Intel Xeon).", "a search of a guest's sites on the learned potential PET-MAD (28 atoms): 98 s on 16 vCPUs (AMD EPYC).", "r²SCAN single point of the closed cell, in VASP, 3 runs (28 to 29 atoms): 291 to 1,156 s each on 32 vCPUs (AMD EPYC, Intel Xeon).", "r²SCAN single point of a slab, in VASP, 4 runs (28 to 29 atoms): 867 to 7,467 s each on 32 vCPUs (AMD EPYC, Intel Xeon).", "r²SCAN single point of a partly opened cut, in VASP, 12 runs (28 to 29 atoms): 610 to 6,206 s each on 32 vCPUs (AMD EPYC, Intel Xeon).", "PBEsol relaxation of the crystal, in VASP (1 atoms): 30 s on 16 vCPUs (AMD EPYC).", "PBEsol single point of the closed cell, in VASP, 2 runs (28 to 29 atoms): 295 to 961 s each on 32 vCPUs (AMD EPYC).", "PBEsol single point of a slab, in VASP, 4 runs (28 to 29 atoms): 320 to 2,224 s each on 32 vCPUs (AMD EPYC, Intel Xeon).", "PBEsol single point of a partly opened cut, in VASP, 2 runs (28 to 29 atoms): 283 to 1,480 s each on 32 vCPUs (Intel Xeon).", "RPBE relaxation of the crystal, in VASP (1 atoms): 33 s on 16 vCPUs (AMD EPYC).", "RPBE single point of the closed cell, in VASP, 2 runs (28 to 29 atoms): 279 to 846 s each on 32 vCPUs (AMD EPYC).", "RPBE single point of a slab, in VASP, 4 runs (28 to 29 atoms): 313 to 1,600 s each on 32 vCPUs (AMD EPYC, Intel Xeon).", "RPBE single point of a partly opened cut, in VASP, 2 runs (28 to 29 atoms): 412 to 1,697 s each on 32 vCPUs (AMD EPYC, Intel Xeon).", "r²SCAN+rVV10 single point of the closed cell, in VASP, 2 runs (28 to 29 atoms): 389 to 1,404 s each on 32 vCPUs (Intel Xeon).", "r²SCAN+rVV10 single point of a slab, in VASP, 4 runs (28 to 29 atoms): 949 to 3,810 s each on 32 vCPUs (AMD EPYC, Intel Xeon).", "r²SCAN+rVV10 single point of a partly opened cut, in VASP, 2 runs (28 to 29 atoms): 936 to 4,175 s each on 32 vCPUs (AMD EPYC, Intel Xeon).", "a search of a guest's sites in the crystal on the learned potential PET-MAD (28 atoms): 194 s on 16 vCPUs (AMD EPYC).", "r²SCAN relaxation of the crystal with its guest, in VASP, 2 runs (29 atoms): 2,482 to 2,761 s each on 32 vCPUs (AMD EPYC, Intel Xeon).", "r²SCAN relaxation of the crystal with its guest, from a shake, in VASP (29 atoms): 2,853 s on 32 vCPUs (Intel Xeon)."]}